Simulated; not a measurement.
{"reaction": "ReF6 + SiH(CH3)3 → ReHF5 + SiF(CH3)3", "what": "Exchange of ligands in the gas: F on Re changes places with H on the Si of SiH(CH3)3.", "about": "One reaction of two uncharged molecules in the gas. The first is a precursor for atomic layer or chemical vapour deposition, a fragment of one or the product of its earlier exchanges, and the other a co-reactant, etchant, by-product or radical that it may meet. Such reactions run where doses overlap, and are only analogues of those on a surface. The reaction was listed by rule, so the same pair may react faster in another way, and its molecules may never have been made. Each is taken as a monomer, though some, such as BH3 and many of Al's, dimerise. Formulas show which atoms are joined, and no multiple bonds.", "method": {"program": "PySCF 2.15.1, in Gaussian basis sets with density fitting. Elements beyond Kr have scalar-relativistic core potentials, and lighter ones no relativity.", "search": "The learned potential OrbMol-v2 searched each molecule's shapes, conformers and spins. It sought the path from random guesses with the bonds half made, and by drawing the free molecules together, and followed each saddle down on both sides. Isomers of one complex are taken to interconvert freely.", "structures": "The lowest few forms of each molecule and the lowest path's saddles were relaxed in ωB97X-D3(BJ), in def2-TZVP with def2-SVP on C and H. So were that path's intermediates, and the reactants' complex and the deepest one where the potential binds them by over 34 kJ/mol, in one whole spin. That functional also gave the harmonic vibrations (by finite differences), the dipoles, the Mayer bond orders and the Hirshfeld charges, whose free atoms are spherical, spin-restricted Hartree–Fock ones.", "energies": "Single points on those structures in def2-TZVPD, with no counterpoise correction. ωB97M-V is the main method, and each molecule has the spin that is lowest in it. Open shells are unrestricted, and so is a singlet saddle, pair's complex or molecule with a partly filled d shell, where ωB97X-D3(BJ) finds that lower. Those states were tested for stability only in that functional, from which the others start. The d⁰ molecules of Cr, Ru and Os were tested too, unless a doubt says otherwise, but are taken as open shells only where all four functionals prefer that by 8 kJ/mol or more, since exact exchange favours it. Other singlet molecules are restricted and untested. r²SCAN has no exact exchange, and usually puts barriers too low. Spin–orbit coupling is left out, but for the levels of free O, OH and halogen atoms, which are from separate first-order PBE0 runs in our DFT code.", "CCSD(T)": "On restricted Hartree–Fock orbitals with a frozen core, in def2-TZVPP, plus MP2's change on going to def2-QZVPP. It isn't extrapolated to a complete basis. Transition metals' outer s and p shells, and the d shells of Ga to Br and In to I, are correlated in these valence bases with no counterpoise correction, which overbinds their saddles and complexes (by up to 26 kJ/mol, or 39%, in a few tests in MP2).", "thermal_terms": "Ideal gases at 1 bar, of rigid rotors with unscaled harmonic vibrations, each in one conformer. The entropy of modes under about 100 cm⁻¹ is damped by Grimme's formula. All the methods share these terms.", "rates": "Transition-state theory from the free reactants over each saddle, with Eckart's tunnelling. That is in series with their meeting, as hard spheres 5 Å across, and with the products' parting, by detailed balance with such a meeting (or for a single product, with its falling apart at kT/h). They're forward rates, in the limit of high pressure, with any complex in a steady state. An error of 10 kJ/mol changes one eightfold at 300 °C. The shared entropies' error can be tenfold too, and isn't in the spread."}, "known_errors": ["Against measurements on small molecules, ωB97M-V missed three of our five marks. Its reaction enthalpies are off by 7 kJ/mol on average (8%) in 27 cases with no transition metal, which passed, and by 20 (24%) in 14 with one, which missed. Its 16 rates of abstraction are off threefold on average, which passed. Its 12 other rates are off twentyfold, and their changes between like cases by 106%, which missed. The worst are its only two of transition metals: Ti(NMe2)4 with NH3 is ten million times too slow, for no known reason, and Fe(CO)4 with H2, which changes spin, 20,000 times too fast. Its 20 activation energies are off by 7 kJ/mol (42%), which missed. In that order CCSD(T), which lacks that Ti case, is off by 6%, 16%, elevenfold, eightfold and 21%. Four more cases have no calculated rate. Nearly all the rates are of silanes and germanes, and none is of Mo, W, Ru, Rh or Ir, nor of an exchange between centres, a silylation, an addition to an oxo or a transfer of O.", "In 47 random cases with a rate, most of them small, a separate search from other random starts gave one over ten times higher in 1 (2%), by 300,000 times, and over ten times lower in 2.", "DFT refines only the potential's lowest saddle for a stage, unless that fails. "], "molecules": {"ReF6": {"spin": "doublet", "reacting_bonds": ["Re–F 1.82 Å, order 1.07"], "charges_e": ["Re +0.92"], "dipole_D": 0.0, "symmetry_number": 24}, "SiH(CH3)3": {"spin": "singlet", "reacting_bonds": ["Si–H 1.49 Å, order 0.94"], "charges_e": ["Si +0.36"], "dipole_D": 0.64, "symmetry_number": 3}, "ReHF5": {"spin": "doublet", "reacting_bonds": ["Re–H 1.64 Å, order 0.95"], "charges_e": ["Re +0.83"], "dipole_D": 1.38, "symmetry_number": 1}, "SiF(CH3)3": {"spin": "singlet", "reacting_bonds": ["Si–F 1.62 Å, order 1.07"], "charges_e": ["Si +0.45"], "dipole_D": 1.9, "symmetry_number": 3}}, "reaction_enthalpy_at_298_K_kJ_mol": {"ωB97M-V": -73.0, "PW6B95-D3(BJ)": -67.9, "PBE0-D3(BJ)": -63.7, "r²SCAN-D4": -52.1, "CCSD(T)": -81.0, "range": "28.9 kJ/mol, 43% of their mean size", "signs": "agree"}, "of_which_zero_point_kJ_mol": 2.7, "reaction_entropy_at_298_K_J_mol_K": 23.4, "ωB97M-V_reaction_free_energy_at_1_bar_kJ_mol": {"100 °C": -81.7, "200 °C": -84.1, "300 °C": -86.4, "400 °C": -88.8}, "paths": [{"whole_spin": "doublet", "tries": 152, "path": "The lowest found. A lower one may exist.", "stages": [{"saddle_between": "the reactants' complex and the products' complex, by descents on the potential, whose saddle is like this one", "imaginary_mode_cm-1": "164i", "enthalpy_over_the_free_reactants_at_298_K_kJ_mol": {"ωB97M-V": 33.7, "PW6B95-D3(BJ)": 27.6, "PBE0-D3(BJ)": 33.1, "r²SCAN-D4": 32.3, "range": "6.1 kJ/mol, 19% of their mean size", "signs": "agree"}, "of_which_zero_point_kJ_mol": 8.3, "entropy_at_298_K_J_mol_K": -167.9, "parting": ["Re–F 1.98 Å, order 0.67", "Si–H 1.65 Å, order 0.38"], "forming": ["Re–H 1.73 Å, order 0.54", "Si–F 2.18 Å, order 0.26"], "other_bonds_between_the_two": ["Re–Si 3.09 Å, order 0.18"], "charge_on_the_first_reactants_atoms_e": -0.27, "spin_on_them": 1.0, "structure_Å": "Re 0.00 0.00 0.00; F -0.58 -0.20 -1.76; F -1.15 1.44 0.23; F -1.39 -1.24 0.11; F 1.27 -1.33 -0.25; F -0.02 -0.32 1.81; F 1.43 1.11 0.81; C 1.60 3.60 -0.28; H 1.99 4.44 -0.88; H 1.96 3.68 0.76; H 0.50 3.68 -0.27; Si 2.10 2.00 -1.06; H 0.85 0.94 -1.17; C 1.90 2.12 -2.92; H 0.90 2.49 -3.20; H 2.64 2.83 -3.31; H 2.06 1.15 -3.41; C 3.71 1.18 -0.67; H 4.49 1.57 -1.34; H 3.62 0.10 -0.84; H 4.01 1.34 0.38"}]}], "rates": {"°C": [100, 200, 300, 400], "log10_rate_constant_cm3_per_molecule_and_s": {"ωB97M-V": [-20.0, -18.9, -18.1, -17.6], "PW6B95-D3(BJ)": [-19.1, -18.2, -17.6, -17.1], "PBE0-D3(BJ)": [-19.9, -18.8, -18.1, -17.6], "r²SCAN-D4": [-19.8, -18.7, -18.0, -17.5], "range": [0.9, 0.7, 0.5, 0.5]}, "ωB97M-V_log10_chance_per_collision": [-10.4, -9.4, -8.7, -8.2], "ωB97M-V_limited_at_300_°C_by": "a saddle", "ωB97M-V_tunnelling_factor_at_the_highest_saddle": [1.0, 1.0, 1.0, 1.0]}, "doubts": ["An open 5d shell has strong spin–orbit coupling, which is left out, and can move these energies by tens of kJ/mol.", "Some of these results are doubtful; see the notes after them."], "notes_on_the_results": {"doubts": ["On the potential the doublet saddle's descent towards the reactants stops in a strained form, about 49 kJ/mol over them. The way between the two wasn't sought, so the barrier may be higher."]}, "run_times": ["search over shapes, conformers and spins, with the learned potential OrbMol-v2, 4 runs (7 to 14 atoms): 17 to 22 s each on 4 vCPUs (AMD EPYC, Intel Xeon).", "ωB97X-D3(BJ) relaxations and vibrations, and single points in four functionals, in PySCF, 2 runs (7 atoms): 1,032 to 1,198 s each on 16 vCPUs (AMD EPYC).", "ωB97X-D3(BJ) relaxations and vibrations, and single points in four functionals, in PySCF (14 atoms): 213 s on 4 vCPUs (AMD EPYC).", "ωB97X-D3(BJ) relaxations and vibrations, and single points in four functionals, in PySCF (14 atoms): 220 s on 8 vCPUs (Intel Xeon).", "search for a reaction's path, with the learned potential OrbMol-v2, 2 runs (21 atoms): 753 to 1,061 s each on 16 vCPUs (AMD EPYC).", "ωB97X-D3(BJ) saddle search and vibrations, and single points in four functionals, in PySCF (21 atoms): 3,689 s on 16 vCPUs (AMD EPYC).", "CCSD(T) in a triple-zeta basis, and MP2 in that and a quadruple-zeta one, in PySCF, 2 runs (7 atoms): 3,653 to 3,675 s each on 16 vCPUs (AMD EPYC).", "CCSD(T) in a triple-zeta basis, and MP2 in that and a quadruple-zeta one, in PySCF, 2 runs (14 atoms): 525 to 721 s each on 8 vCPUs (AMD EPYC, Intel Xeon)."]}